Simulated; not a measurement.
{"series": "Pairs of P on a site of Si with a defect on a site of Si in 4H-SiC, at the charge -1", "what_changes": "the partner", "about": "These values are gathered from the members' own records, and the series may have further members that aren't given here. A pair of members is compared in the methods that have both. The methods disagree on it if two put it in opposite orders, each by more than any stated margin, and it's otherwise too close to tell if one is within that margin. Signs are counted likewise. A percentage is null where the mean size is within the margin. Agreement between methods doesn't show that they're right.", "quantities": [{"quantity": "the relaxation volume with the Fermi level tied to the valence band's edge, in Å³", "methods_and_checks": ["Plane-wave PAW DFT, from supercells' stresses, with each method on its own lattice. Against measurements, and as a share of their mean size, HSE06 missed the volumes of 12 dopants in Si, Ge, GaAs and diamond by 20% on average, the pressure shifts of 16 levels in Si, Ge, GaAs and InP by 19%, and the traceless dipoles of 6 defects in Si and diamond by 26%, with every clear sign right. Most of those levels' shifts are largely the band's own. No other host was checked, and so no oxide or nitride."], "members": [{"member": "Be on a site of Si", "HSE06": -3.7, "DD-r²SCAN": -3.4, "r²SCAN": -3.6}, {"member": "C on a site of Si", "HSE06": -7.0, "DD-r²SCAN": -6.7, "r²SCAN": -6.7}, {"member": "Mg on a site of Si", "HSE06": 4.9, "DD-r²SCAN": 4.9, "r²SCAN": 4.9}, {"member": "a vacancy of Si", "HSE06": 0.5, "DD-r²SCAN": 0.6, "r²SCAN": 0.5}], "agreement": {"margin": 0.7, "all methods": {"on_each_member's_sign": {"agree": 3, "disagree": 0, "too_close_to_tell": 1}, "on_each_pair's_order": {"agree": 6, "disagree": 0}}, "DD-r²SCAN against HSE06": {"on_each_member's_sign": {"agree": 3, "disagree": 0, "too_close_to_tell": 1}, "on_each_pair's_order": {"agree": 6, "disagree": 0}, "mean_difference": 0.175, "mean_absolute_difference_as_percent_of_the_mean_size": 4.3, "mean_absolute_difference_in_changes_between_members_as_percent_of_their_mean_size": 2.8}, "r²SCAN against HSE06": {"on_each_member's_sign": {"agree": 3, "disagree": 0, "too_close_to_tell": 1}, "on_each_pair's_order": {"agree": 6, "disagree": 0}, "mean_difference": 0.1, "mean_absolute_difference_as_percent_of_the_mean_size": 2.5, "mean_absolute_difference_in_changes_between_members_as_percent_of_their_mean_size": 2.5}}}]}